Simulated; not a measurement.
{"property": "segregation of a dopant, solute or vacancy to a planar fault", "host": "NiAl", "host_structure": "B2", "fault": "antiphase boundary on (1 1 2), with a shift of 1/2[1 1 -1]", "guest": "a vacancy of Al", "series": ["Guests on sites of Al at the antiphase boundary on (1 1 2), with a shift of 1/2[1 1 -1] in B2 NiAl"], "definition": "A segregation energy is that of the cell with the guest at a site, less that with it at the reference, 12.3 Å from the fault's middle. A negative one means that the fault binds the guest.", "method": "r²SCAN in our DFT code, with plane waves and PAW, in a fixed periodic cell of 168 sites, in which the faults lie 25 Å apart and the guest 8.1 Å from its images. The learned potential PET-MAD, which knows no charge, relaxed 15 starts, with the guest or its neighbours pushed off each site. r²SCAN relaxed every atom, from each ideal site, keeping each start's symmetry. The plane waves faded out smoothly about a cutoff of 480 eV, with Gaussian smearing of 0.2 eV, and energies are taken to zero width. It was relaxed on 3×3×1 k-points, and its energy is on 9×7×2. Our DFT code's search for lower electronic states ran on each final structure, on the coarser mesh, and included magnetic ones. PBEsol and RPBE repeated the main sites as single points on r²SCAN's structures, at 360 and 360 eV. The structures were scaled by 0.999 for PBEsol and 1.018 for RPBE, which brings the pure host to that functional's own volume. As one of a random few per cent, r²SCAN's single points were repeated in VASP 6.6.1, at 520 eV and from our DFT code's moments, on the coarser mesh and with our DFT code's change to the finer one added. There is no spin–orbit coupling, and no vibration or temperature. Neighbours are listed out to 3.03 Å, or to 1.22 times the nearest one's distance if that is more.", "known_errors": "These segregation energies haven't been checked against measurements. Wider or longer cells, or denser k-meshes, moved the energies of ten substitutional solutes in nonmagnetic elemental metals by 0.005 eV (5%) on average, and at most by 0.02. Larger cells weren't tried in compounds. A search with three times the starts and no symmetry changed one of 13 cases drawn at random, none of them an interstitial, by over 0.01 eV. That was Ni in TiN, by 0.06, which can leave its site in several directions. A metal's expansion is an estimate, corrected by the finer mesh's stress and a guessed stiffness, and can differ by 0.05 Å from its relaxed structure's.", "doubts": ["Some of these results are doubtful; see the notes after them."], "segregation_energy_on_the_site_nearest_the_fault's_middle_eV": {"r2SCAN": -0.912, "PBEsol": -0.915, "RPBE": -0.778, "r2SCAN in VASP": -0.901}, "agreement": "The methods agree on the sign. They span 0.137, or 16% of their mean size.", "sites": [{"height_ang": -0.64, "segregation_energy_eV": {"r2SCAN": -0.912, "PBEsol": -0.915, "RPBE": -0.778, "r2SCAN in VASP": -0.901}, "r2SCAN": {"without_the_guest": {"neighbours_ang": "2 Ni at 2.422, 1 Ni at 2.462, 1 Ni at 2.471, 1 Ni at 2.496, 1 Al at 2.655, 2 Al at 2.712, 2 Ni at 2.738, 1 Al at 2.740, 2 Al at 3.000", "bader_charge_e": 1.58}, "neighbours_ang": "1 Ni at 2.268, 1 Ni at 2.273, 2 Al at 2.420, 1 Ni at 2.447, 1 Ni at 2.459, 1 Ni at 2.464, 1 Al at 2.472, 1 Al at 2.593, 2 Ni at 2.907", "segregation_on_the_coarser_mesh_eV": -0.905}}, {"height_ang": -1.78, "segregation_energy_eV": {"r2SCAN": -0.279, "PBEsol": -0.3, "RPBE": -0.258, "r2SCAN in VASP": -0.273}, "r2SCAN": {"without_the_guest": {"neighbours_ang": "1 Ni at 2.448, 3 Ni at 2.457, 2 Ni at 2.483, 1 Ni at 2.513, 1 Al at 2.655, 2 Al at 2.797, 1 Al at 2.883, 1 Ni at 2.982, 2 Al at 3.000", "bader_charge_e": 1.8}, "neighbours_ang": "1 Ni at 2.230, 1 Al at 2.308, 1 Ni at 2.386, 2 Ni at 2.452, 2 Ni at 2.490, 1 Ni at 2.556, 2 Al at 2.758, 1 Al at 2.873, 2 Al at 2.995", "segregation_on_the_coarser_mesh_eV": -0.283}}, {"height_ang": -2.92, "segregation_energy_eV": {"r2SCAN": -0.055}, "r2SCAN": {"without_the_guest": {"neighbours_ang": "1 Ni at 2.468, 4 Ni at 2.478, 2 Ni at 2.495, 1 Ni at 2.602, 1 Al at 2.740, 2 Al at 2.797, 1 Al at 2.849, 2 Al at 2.888", "bader_charge_e": 1.93}, "neighbours_ang": "2 Ni at 2.453, 1 Ni at 2.456, 1 Ni at 2.464, 1 Ni at 2.497, 2 Ni at 2.520, 1 Al at 2.553, 2 Al at 2.716, 1 Ni at 2.740, 1 Al at 2.783, 2 Al at 2.885", "segregation_on_the_coarser_mesh_eV": -0.047}}, {"height_ang": -11.12, "segregation_energy_eV": {"r2SCAN": 0.0}, "r2SCAN": {"without_the_guest": {"neighbours_ang": "8 Ni at 2.481, 6 Al at 2.863", "bader_charge_e": 1.94}, "neighbours_ang": "3 Ni at 2.447, 2 Ni at 2.453, 2 Ni at 2.458, 1 Ni at 2.469, 1 Al at 2.809, 1 Al at 2.822, 2 Al at 2.838, 2 Al at 2.846", "segregation_on_the_coarser_mesh_eV": -0.004}}, {"height_ang": -12.29, "role": "the reference", "stands_at_eV": 0.0, "r2SCAN": {"without_the_guest": {"neighbours_ang": "8 Ni at 2.481, 6 Al at 2.863", "bader_charge_e": 1.94}, "neighbours_ang": "2 Ni at 2.446, 4 Ni at 2.454, 2 Ni at 2.462, 2 Al at 2.816, 4 Al at 2.843"}}], "relaxation_volume_at_the_reference_from_the_cell's_pressure_r2SCAN_ang3": -5.3, "clean_fault_r2SCAN": {"energy_mJ_per_m2": 826, "expansion_along_the_normal_ang": 0.14, "volume_for_each_site_ang3": 11.81}, "perfect_crystal_r2SCAN": {"space_group": "Pm-3m (221)", "unstrained_cell_to_which_the_indices_refer": {"a_ang": 2.864, "b_ang": 2.864, "c_ang": 2.864, "alpha": 90.0, "beta": 90.0, "gamma": 90.0}, "bulk_modulus_at_fixed_shape_and_sites_GPa": 176}, "structures_r2SCAN": {"about": "The atoms are those nearest the guest, in Å from it, with z along the fault's normal.", "cell_ang": [[8.1, 0.0, 0.0], [0.0, 9.921, 0.0], [-2.025, -2.5, 24.695]], "at_a_height_of_-0.64_ang": ["Ni 1.962 -0.483 -1.031", "Ni -1.966 -0.485 -1.033", "Al -1.827 0.970 1.254", "Al 1.828 0.971 1.255", "Ni -0.001 -2.442 0.157", "Ni 0.000 1.047 -2.224", "Ni 0.001 2.462 0.102", "Al 0.000 -0.827 2.329", "Al 0.000 -1.408 -2.177", "Ni -2.121 -1.486 1.319", "Ni 2.122 -1.486 1.318", "Al -2.026 1.988 -1.142", "Al 2.028 1.988 -1.142", "Ni 0.000 1.731 2.597", "Al 2.010 -2.966 -1.103", "Al -2.010 -2.968 -1.103", "Al 2.021 0.242 -3.396", "Al -2.021 0.241 -3.396", "Al -4.051 0.061 0.076", "Ni 1.988 0.085 3.590", "Ni -1.988 0.084 3.589", "Ni 0.000 -3.277 2.547", "Al 0.000 3.513 -2.275", "Ni -2.001 3.531 1.259", "Ni 2.003 3.533 1.260", "Ni 0.000 -3.908 -2.229", "Ni 2.019 -2.224 -3.432", "Ni -2.019 -2.224 -3.430"], "at_the_reference": ["Ni -0.001 0.830 -2.301", "Ni 0.001 -0.830 2.301", "Ni -2.009 0.810 1.150", "Ni 2.009 -0.810 -1.150", "Ni -2.010 -0.812 -1.151", "Ni 2.010 0.812 1.151", "Ni 0.000 2.462 -0.003", "Ni 0.000 -2.462 0.003", "Al -0.001 -1.624 -2.301", "Al 0.001 1.624 2.301", "Al -2.008 1.646 -1.156", "Al 2.008 -1.646 1.156", "Al -2.008 -1.648 1.156", "Al 2.008 1.648 -1.156", "Al -2.020 -0.017 3.485", "Al -2.022 0.016 -3.485", "Al 2.022 -0.016 3.485", "Al 2.020 0.017 -3.485", "Al -2.021 3.291 1.159", "Al 2.021 -3.291 -1.159", "Al -2.022 -3.293 -1.158", "Al 2.022 3.293 1.158", "Al 0.000 3.312 -2.326", "Al 0.000 -3.311 2.326", "Al 4.050 0.000 0.000"]}, "notes_on_the_results": {"doubts": ["The guest made whole atomic planes slide, by up to 0.23 Å, which a lone guest couldn't do, so its energy there may be too low."]}, "run_times": ["r²SCAN relaxation of the perfect crystal, in our DFT code (2 atoms): 16 s on 8 vCPUs (AMD EPYC).", "a search of a boundary's structures on the learned potential PET-MAD (42 atoms): 54 s on 16 vCPUs (AMD EPYC).", "r²SCAN relaxation of a fault, with single points of it and of the perfect crystal, in our DFT code (42 atoms): 952 s on 16 vCPUs (AMD EPYC).", "a search of a guest's sites and forms on the learned potential PET-MAD (168 atoms): 48 s on 16 vCPUs (Intel Xeon).", "r²SCAN runs of the wide cell without a guest, in our DFT code, 2 runs (168 atoms): 476 to 805 s each on 16 vCPUs (AMD EPYC, Intel Xeon 6975P-C).", "r²SCAN relaxation and single point of a guest at one site, in our DFT code, 5 runs (167 atoms): 1,012 to 1,815 s each on 32 vCPUs (AMD EPYC 9755, Intel Xeon).", "PBEsol search for the perfect crystal's volume, in our DFT code (2 atoms): 5 s on 8 vCPUs (AMD EPYC).", "PBEsol single points on r²SCAN's structures, in our DFT code, 3 runs (167 atoms): 464 to 1,063 s each on 16 vCPUs (AMD EPYC, Intel Xeon 6975P-C).", "RPBE search for the perfect crystal's volume, in our DFT code (2 atoms): 7 s on 8 vCPUs (AMD EPYC).", "RPBE single points on r²SCAN's structures, in our DFT code (167 atoms): 626 s on 16 vCPUs (Intel Xeon 6975P-C).", "RPBE single points on r²SCAN's structures, in our DFT code, 2 runs (167 atoms): 723 to 746 s each on 32 vCPUs (AMD EPYC 9755)."]}